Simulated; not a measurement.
{"reaction": "Mo(cyclo[CH2CHCHCHCHCHCH])(CO)2 + SiH3OH → MoH(cyclo[CH2CHCHCHCHCHCH])(OSiH3)(CO)2", "site": "SiH3OH stands for a lone silanol, in its smallest model. The surface is silica.", "fragment": "Mo(cyclo[CH2CHCHCHCHCHCH])(CO)2 is a fragment of the precursor Mo(cyclo[CH2CHCHCHCHCHCH])(CO)3, and the cost of making it is left out.", "what": "Oxidative addition. It breaks H–O, and makes Mo–H and Mo–O.", "about": "In area-selective deposition, unwanted growth often starts at a few sites or flaws of the surface that should stay bare. This is one first reaction at such a site, of a precursor, a fragment of one, an inhibitor, a co-reactant or a by-product. The second reactant is a small molecule that stands for one site of a surface, and its other groups only cap the bonds that would go on into the solid. It's free in the gas, so it lacks the solid's stiffness, crowding and neighbouring sites, and a cap that bends round and binds can set a value or a trend. Each molecule is taken as a monomer, though some dimerise, as many of Al's do. The entropies and rates are those of two free molecules, so they don't give a chance of sticking to a surface. The reaction was listed by rule, so the same pair may react faster in another way, and its molecules may never have been made. A complex may be held by a cap, and needn't be the lowest. Formulas show which atoms were joined at the start, and no multiple bonds.", "method": {"program": "PySCF 2.15.1, in Gaussian basis sets with density fitting. Elements beyond Kr have scalar-relativistic core potentials, and lighter ones no relativity.", "search": "The learned potential OrbMol-v2 searched each molecule's shapes, conformers and spins. It sought the path from random guesses with the bonds half made, and by drawing the free molecules together, and followed each saddle down on both sides. Isomers of one complex are taken to interconvert freely.", "structures": "The lowest few forms of each molecule and the lowest path's saddles were relaxed in ωB97X-D3(BJ), in def2-TZVP with def2-SVP on C and H. So were that path's intermediates, and the reactants' complex and the deepest one where the potential binds them by over 34 kJ/mol, in one whole spin. That functional also gave the harmonic vibrations (by finite differences), the dipoles, the Mayer bond orders and the Hirshfeld charges, whose free atoms are spherical, spin-restricted Hartree–Fock ones.", "energies": "Single points on those structures in def2-TZVPD, with no counterpoise correction. ωB97M-V is the main method, and each molecule has the spin that is lowest in it. Open shells are unrestricted, and so is a singlet saddle, pair's complex or molecule with a partly filled d shell, where ωB97X-D3(BJ) finds that lower. Those states were tested for stability only in that functional, from which the others start. The d⁰ molecules of Cr, Ru and Os were tested too, unless a doubt says otherwise, but are taken as open shells only where all four functionals prefer that by 8 kJ/mol or more, since exact exchange favours it. Other singlet molecules are restricted and untested. r²SCAN has no exact exchange, and usually puts barriers too low. Spin–orbit coupling is left out, but for the levels of free O, OH and halogen atoms, which are from separate first-order PBE0 runs in our DFT code.", "thermal_terms": "Ideal gases at 1 bar, of rigid rotors with unscaled harmonic vibrations, each in one conformer. The entropy of modes under about 100 cm⁻¹ is damped by Grimme's formula. All the methods share these terms.", "rates": "Transition-state theory from the free reactants over each saddle, with Eckart's tunnelling. That is in series with their meeting, as hard spheres 5 Å across, and with the products' parting, by detailed balance with such a meeting (or for a single product, with its falling apart at kT/h). They're forward rates, in the limit of high pressure, with any complex in a steady state. An error of 10 kJ/mol changes one eightfold at 300 °C. The shared entropies' error can be tenfold too, and isn't in the spread.", "starts": "The second search also started from saddles that further searches had found on the potential, mostly by starting from the same molecule's at other sites."}, "known_errors": ["Against measurements on small molecules, ωB97M-V missed three of our five marks. Its reaction enthalpies are off by 7 kJ/mol on average (8%) in 27 cases with no transition metal, which passed, and by 20 (24%) in 14 with one, which missed. Its 16 rates of abstraction are off threefold on average, which passed. Its 12 other rates are off twentyfold, and their changes between like cases by 106%, which missed. The worst are its only two of transition metals: Ti(NMe2)4 with NH3 is ten million times too slow, for no known reason, and Fe(CO)4 with H2, which changes spin, 20,000 times too fast. Its 20 activation energies are off by 7 kJ/mol (42%), which missed. In that order CCSD(T), which lacks that Ti case, is off by 6%, 16%, elevenfold, eightfold and 21%. Four more cases have no calculated rate. Nearly all the rates are of silanes and germanes, and none is of Mo, W, Ru, Rh or Ir, nor of an exchange between centres, a silylation, an addition to an oxo or a transfer of O.", "In 47 random cases with a rate, most of them small, a separate search from other random starts gave one over ten times higher in 1 (2%), by 300,000 times, and over ten times lower in 2.", "DFT refines only the potential's lowest saddle for a stage, unless that fails. ", "No site's model was checked against a measurement on a surface. So a small difference between two sites may be chance."], "molecules": {"Mo(cyclo[CH2CHCHCHCHCHCH])(CO)2": {"spin": "singlet", "charges_e": ["Mo +0.37"], "dipole_D": 3.88, "symmetry_number": 1}, "SiH3OH": {"spin": "singlet", "reacting_bonds": ["H–O 0.96 Å, order 0.94"], "dipole_D": 1.35, "symmetry_number": 1}, "MoH(cyclo[CH2CHCHCHCHCHCH])(OSiH3)(CO)2": {"spin": "singlet", "reacting_bonds": ["Mo–H 1.69 Å, order 0.80", "Mo–O 2.08 Å, order 0.71"], "charges_e": ["Mo +0.43"], "dipole_D": 5.07, "symmetry_number": 1}}, "the_parted_bond_in_the_product": "H–O 3.51 Å, order 0.00", "reaction_enthalpy_at_298_K_kJ_mol": {"ωB97M-V": -80.3, "PW6B95-D3(BJ)": -67.6, "PBE0-D3(BJ)": -62.8, "r²SCAN-D4": -76.6, "range": "17.5 kJ/mol, 24% of their mean size", "signs": "agree"}, "of_which_zero_point_kJ_mol": -0.4, "reaction_entropy_at_298_K_J_mol_K": -170.7, "ωB97M-V_reaction_free_energy_at_1_bar_kJ_mol": {"100 °C": -15.9, "200 °C": 2.2, "300 °C": 20.2, "400 °C": 38.1}, "paths": [{"whole_spin": "singlet", "tries": 178, "path": "The lowest that one search found. A lower one may exist.", "another_search": "Those tries were in two searches, and the other's path is 0.0 powers of ten slower at 300 °C in ωB97M-V.", "stages": [{"saddle_between": "the reactants' complex and the product, by descents on the potential, whose saddle is like this one", "imaginary_mode_cm-1": "1110i", "enthalpy_over_the_free_reactants_at_298_K_kJ_mol": {"ωB97M-V": 2.4, "PW6B95-D3(BJ)": 3.4, "PBE0-D3(BJ)": -5.1, "r²SCAN-D4": -20.8, "range": "24.2 kJ/mol, of values near zero", "signs": "differ"}, "of_which_zero_point_kJ_mol": -5.4, "entropy_at_298_K_J_mol_K": -180.5, "parting": ["H–O 1.44 Å, order 0.22"], "forming": ["Mo–H 1.69 Å, order 0.56", "Mo–O 2.18 Å, order 0.43"], "other_bonds_between_the_two": ["C–H 1.81 Å, order 0.12"], "charge_on_the_first_reactants_atoms_e": 0.27, "structure_Å": "Mo 0.00 0.00 0.00; C -0.37 -0.59 2.20; H -0.45 0.08 3.06; C -1.57 -0.83 1.50; H -2.46 -0.32 1.88; C -1.74 -1.56 0.27; H -2.69 -1.34 -0.25; C -0.81 -2.28 -0.45; H -1.12 -2.61 -1.45; C 0.47 -2.83 0.13; H 0.27 -3.58 0.91; H 1.03 -3.34 -0.67; C 1.32 -1.69 0.66; H 2.40 -1.74 0.47; C 0.96 -0.94 1.81; H 1.76 -0.43 2.36; C 0.87 1.66 0.57; O 1.37 2.64 0.92; C 1.29 -0.21 -1.51; O 2.08 -0.44 -2.31; O -1.56 1.01 -1.14; H -0.21 1.44 -0.86; Si -1.90 0.63 -2.69; H -0.69 0.74 -3.56; H -2.40 -0.77 -2.82; H -2.95 1.54 -3.21"}], "lowest_complexes_found": [{"what": "the reactants' complex", "enthalpy_over_the_free_reactants_at_298_K_kJ_mol": {"ωB97M-V": -105.4, "PW6B95-D3(BJ)": -103.8, "PBE0-D3(BJ)": -110.5, "r²SCAN-D4": -106.7, "range": "6.7 kJ/mol, 6% of their mean size", "signs": "agree"}, "entropy_at_298_K_J_mol_K": -183.8, "parting": ["H–O 0.96 Å, order 0.94"], "forming": ["Mo–H 3.75 Å, order 0.00", "Mo–O 3.48 Å, order 0.00"], "other_bonds_between_the_two": ["Mo–Si 2.51 Å, order 0.70", "Mo–H 1.71 Å, order 0.57", "C–Si 2.69 Å, order 0.12"], "charge_on_the_first_reactants_atoms_e": 0.21}]}], "rates": {"°C": [100, 200, 300, 400], "log10_rate_constant_cm3_per_molecule_and_s": {"ωB97M-V": [-16.1, -15.9, -15.8, -15.6], "PW6B95-D3(BJ)": [-16.2, -16.0, -15.8, -15.7], "PBE0-D3(BJ)": [-15.2, -15.2, -15.2, -15.1], "r²SCAN-D4": [-13.0, -13.5, -13.7, -13.9], "range": [3.2, 2.5, 2.1, 1.8]}, "ωB97M-V_log10_chance_per_collision": [-6.6, -6.5, -6.4, -6.3], "ωB97M-V_limited_at_300_°C_by": "a saddle", "ωB97M-V_tunnelling_factor_at_the_highest_saddle": [1.4, 1.2, 1.2, 1.1]}, "doubts": ["Some of these results are doubtful; see the notes after them."], "notes_on_the_results": {"doubts": ["The product's values are for its lowest isomer, whose new ligands are 138° apart. The path may end in a higher isomer that has them side by side, and no way between the two was sought."]}, "run_times": ["search over shapes, conformers and spins, with the learned potential OrbMol-v2, 2 runs (6 to 20 atoms): 14 to 135 s each on 4 vCPUs (AMD EPYC, Intel Xeon).", "ωB97X-D3(BJ) relaxations and vibrations, and single points in four functionals, in PySCF (20 atoms): 4,567 s on 8 vCPUs (AMD EPYC).", "ωB97X-D3(BJ) relaxations and vibrations, and single points in four functionals, in PySCF (6 atoms): 55 s on 4 vCPUs (AMD EPYC).", "search over shapes, conformers and spins, with the learned potential OrbMol-v2 (26 atoms): 248 s on 16 vCPUs (AMD EPYC).", "ωB97X-D3(BJ) relaxations and vibrations, and single points in four functionals, in PySCF (26 atoms): 11,839 s on 16 vCPUs (AMD EPYC).", "search for a reaction's path, with the learned potential OrbMol-v2, 2 runs (26 atoms): 773 to 1,165 s each on 16 vCPUs (AMD EPYC, Intel Xeon).", "ωB97X-D3(BJ) saddle search and vibrations, and single points in four functionals, in PySCF, 2 runs (26 atoms): 4,045 to 4,540 s each on 16 vCPUs (AMD EPYC, Intel Xeon).", "ωB97X-D3(BJ) relaxation of a complex, its vibrations, and single points in four functionals, in PySCF, 2 runs (26 atoms): 5,472 to 6,030 s each on 16 vCPUs (AMD EPYC, Intel Xeon)."]}